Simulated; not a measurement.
{"formula": "Sc2Ru3Sn5", "space_group": "I-43m", "property": "orbital make-up of the electronic states", "method": {"name": "r²SCAN, with Löwdin's projections of the states", "program": "our DFT code", "known_error": "In our tests on 61 crystals, our DFT code and VASP agreed within 0.05 eV on a centre and 1 point on a share nine times in ten, but another choice of orbitals often changes a share by 10 to 60% of itself, and typically moves a centre by 0.1 eV, or by 0.3 for an early metal's d and 0.7 for a metal's p."}, "notes": ["Our DFT code projects the states on free atoms' orbitals, made orthogonal by Löwdin's method, and our own script averages over energy, so counts and shares are approximate.", "A shell's centre is the mean energy of the middle 80% of its filled states, over all its element's atoms, and its marks are the means around their 10% and 90% points. Its count includes its share of the bonds, so a formally empty shell has one too.", "Energies are from the Fermi level, and states are counted down to −12 eV, or −17 for Sc 3d, Sn 5s and Sn 5p. A shell may have gaps between its marks, so its centre is a mean and needn't be a level. Weight in a distant band can pull a mark far out, and the centre too.", "Densities of states are of both spins, and are converged to about 5%, except beside narrow peaks and in dips. Those at the Fermi level are averaged over about 0.1 eV, so beside a steep edge they take in its tail.", "The rest of the states lies in shells that aren't named, such as most elements' outer s, or in no orbital, as between the atoms. Most metals' empty p shells aren't projected on, so their neighbours' counts and shares take in part of that weight.", "The d shell of Sc is wide enough to take in part of the neighbours' states, so its weight in the filled states and at the Fermi level can be too high.", "These states are calculated without spin–orbit coupling, which would split Sn 5p."], "structure": {"cell": {"a": 9.323}, "sites": [["Sc", "8c", 0.1877, 0.1877, 0.1877], ["Ru", "12e", 0.3448, 0, 0], ["Sn", "8c", 0.3738, 0.3738, 0.3738], ["Sn", "12d", 0.25, 0.5, 0]], "relaxed_in": "r²SCAN", "starting_structure": "a guess, made by putting other elements into another crystal's structure, and relaxing or resizing it with learned potentials"}, "values": {"filled_shells": {"Sc 3d": {"electrons_per_atom": 1.8, "centre_eV": -1.77, "lower_mark_eV": -5.7, "upper_mark_eV": -0.3}, "Ru 4d": {"electrons_per_atom": 7.6, "centre_eV": -2.03, "lower_mark_eV": -4.3, "upper_mark_eV": -0.7}, "Sn 5s": {"electrons_per_atom": 1.4, "centre_eV": -7.43, "lower_mark_eV": -9.5, "upper_mark_eV": -3.0}, "Sn 5p": {"electrons_per_atom": 2.6, "centre_eV": -2.88, "lower_mark_eV": -6.4, "upper_mark_eV": -0.5}}, "states_at_the_fermi_level_per_eV_per_atom": 0.47, "mean_states_per_eV_per_atom_in_ranges_from_the_fermi_level": {"−1.5 to 0 eV": 0.92, "−0.3 to 0 eV": 0.73, "0 to 0.3 eV": 0.54, "0 to 1.5 eV": 0.37}, "shares_at_the_fermi_level_percent": {"Sn 5p": 41, "Ru 4d": 32, "Sc 3d": 15, "Sn 5s": 5, "the rest": 7}, "states_at_the_fermi_level_per_eV_per_atom_of_its_element": {"Sc 3d": 0.36, "Ru 4d": 0.49, "Sn 5s": 0.048, "Sn 5p": 0.38}}, "ground_state": {"method": "r²SCAN", "program": "our DFT code", "energy_above_hull_meV_per_atom": 36, "magnetic_order": "none"}, "notes_on_the_results": {"notes": ["Within 1.5 eV of the Fermi level the density of states, per eV and atom and averaged over about 0.1 eV, is highest (1.51) at the lower end of that range. Unaveraged, it is under 0.002, as in a gap or a very light band, from about +0.59 to +0.99 eV."]}, "run_times": {"this_property": ["Our DFT code, r²SCAN single point with density of states (20 atoms, 6×6×6 k-mesh, 10×10×10 k-mesh for the density of states): 93 s on 16 vCPUs (Intel Xeon)."]}}